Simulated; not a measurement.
{"material": "Im-3m W(111) on Fdd2 Sr₃As₄(010)", "family": "metals on semiconductors and insulators", "design": {"substrate": "Sr3As4", "film": "W", "fit": 1}, "method": "One abrupt interface between two stoichiometric slabs in vacuum, at 0 K, with the film strained to the substrate. Indices are on the axes of each space group's standard setting. Each crystal was relaxed beforehand in r²SCAN+rVV10 in VASP. The learned potential PET-MAD ranked its faces and endings, and with D3 chose the arrangement, and but for magnetic metals and some other magnets set the film's thinning and inner displacements and each slab's far face, which DFT holds as they are. r²SCAN+rVV10 in our DFT code (PAW, 480 eV, dipole correction) relaxed up to 6 Å on each side of the interface, and the same atoms of each slab alone, for up to three pairs of endings. The values are those of the pair with the highest work of separation less the cost of its two cuts, which is the potential's less what the bare slabs gain in DFT. Band edges are those of the unstrained bulk crystals in HSE06, plus any spin–orbit shift from r²SCAN in VASP, lined up by the atoms' potentials in each slab's middle, and followed to the interface along any field there.", "check_against_measurements": {"summary": "The barriers were compared with published measurements on 249 pairs, whatever face was measured and with a pair's two barriers related by its measured gap, and were 0.45 eV off for electrons and 0.53 for holes (root mean square), with the largest misses on wide gaps. Their differences between two substrates under one metal beat predicting none, though for electrons only narrowly without the gaps of over 5 eV, but those between two metals on one substrate didn't: they were 0.44 eV off against 0.38, though 70% of those measured at 0.2 eV or more had the right sign. The works were compared with those of 62 pairs, mostly from liquid drops on ceramics or glass and then raised by 28% (the median by which the solid metals' calculated surface energies exceed their liquids' measured surface tensions), and were 0.76 J/m² too high on average, most of all on nitrides, SiC and diamond, and their differences were worse than predicting none (1.04 against 0.54 J/m²). The dipole is unchecked. Where two metals' barriers were calculated to differ by 0.65 eV or more, the measured difference was typically a third of that, so a ranking of metals is the calculation's, and may not hold in real contacts. The 25 electron barriers that were calculated at 0.6 eV or less, with 1.5 eV or more for holes, were 0.5 eV too low on average. About a fifth of the library was added after this comparison: most of its magnets, ordered alloys and semimetals, every crystal of over 24 atoms, and those with Pr, Nd or a noble gas. Eleven electron barriers with those metals, seven of them Cr's, were then 0.77 eV off, or 0.43 without Cr on BN, which was 2.2 eV too low. Three more were stopped unfinished.", "properties": {"electron barrier": {"bar": "missed, with an error in a change of substrate of 0.63 eV, against a bar of 0.40 and 1.31 for predicting no change", "least_change_taken_as_resolved": "0.65 eV"}, "hole barrier": {"bar": "missed, with an error in a change of substrate of 0.80 eV, against a bar of 0.40 and 1.71 for predicting no change", "least_change_taken_as_resolved": "0.8 eV"}}, "failed": {"a barrier's change between two metals on one substrate": "an error of 0.44 eV, against a bar of 0.40 and 0.38 for predicting no change", "work of separation": "an error in a change of 1.04 J/m², against a bar of 0.45 and 0.54 for predicting no change"}}, "known_limit": "Against measurements of liquid metals on crystals with a gap, this method's works of separation did worse than predicting no change. They are those of ideal, clean faces, and can be many times the measured ones, above all on diamond, SiC and nitrides. Our DFT code often warns that a k-mesh, which is shifted off Γ, lacks the crystal's symmetry. For 107 bulk crystals with that warning, the HSE06 gaps were within 0.1 eV of VASP's. Its effect on the slabs is untested.", "warnings": ["Nothing tests how far the two crystals would react in time, or whether this interface could be grown. Other faces, endings or oxygen contents can give very different values."], "caution": "Some of these results are doubtful; see the notes after them.", "substrate": {"formula": "Sr3As4", "space_group": "Fdd2", "lattice_lengths_A": [14.872, 17.891, 5.984], "face": "(010)", "cells_in_the_ending": 1, "outer_planes_before_relaxing": "SrAs, SrAs₂ at 1.5 Å, SrAs at 2.9 Å", "on_the_relaxed_bare_face": "each element's outermost atom lies at a depth of 0.0 Å for As and 0.0 Å for Sr", "hse06_gap_eV": 1.13, "r2scan_rvv10_gap_without_spin_orbit_coupling_eV": 0.83, "spin_orbit_coupling_included": true, "bare_ionisation_energy_eV": 3.77, "bare_electron_affinity_eV": 2.64}, "film": {"formula": "W", "space_group": "Im-3m", "lattice_lengths_A": [3.159, 3.159, 3.159], "face": "(111)", "cells_in_the_ending": 1, "outer_planes_before_relaxing": "W, W at 0.9 Å, W at 1.8 Å, W at 2.7 Å", "note": "The lattice lengths are the unstrained crystal's, and the bare levels the strained film's.", "bare_work_function_eV": 4.21}, "fit": "5 cells of W(111) on 2 of Sr₃As₄(010), with [1-21] along [101], in 89.0 Å² and 135 atoms; the film is strained by +4.5% and −1.4% in the plane and −0.9% along its normal", "values": {"electron_barrier_eV": 0.49, "hole_barrier_eV": 0.64, "work_of_separation_J_per_m2": 2.52, "shortest_distance_across_A": 2.53, "interface_dipole_eV": 1.09}, "standard_errors": {}, "definitions": {"electron_barrier_eV": "The substrate's conduction edge less the Fermi level.", "hole_barrier_eV": "The Fermi level less the substrate's valence edge.", "work_of_separation_J_per_m2": "The energy to part the interface into two relaxed slabs, with the film still strained.", "shortest_distance_across_A": "The shortest distance between an atom of the substrate and one of the film.", "interface_dipole_eV": "How far joining raises the film's levels against the substrate's, from where a common vacuum level puts them."}, "search": ["the learned potential PET-MAD, with D3's dispersion, relaxed 32 placings, and has a work of separation of 2.59 J/m² for this one", "Sr₃As₄ ends, before relaxing and in one cell of its face, in SrAs, SrAs₂ at 1.5 Å, SrAs at 2.9 Å"], "other_endings": [], "bonding": "shortest distance across 2.53 Å (W–As, the film's atom first); contacts within 1.17 times their covalent radii and 0.7 Å of both atoms' shortest: W–As 24.7 per nm² at 2.53–3.23 Å, W–Sr 4.5 per nm² at 3.09–3.70 Å", "structure": {"cell_A": [[2.992, 7.436, 0.0], [-8.975, 7.436, 0.0], [0.0, 0.0, 46.08]], "symbols": "Sr As As Sr As As Sr Sr As As Sr As As Sr Sr As As Sr As As Sr Sr As As Sr As As Sr Sr As As Sr As As Sr Sr As As Sr As As Sr Sr As As Sr As As Sr Sr As As Sr As As Sr Sr As As Sr As As Sr Sr As As Sr As As Sr W W W W W W W W W W W W W W W W W W W W W W W W W W W W W W W W W W W W W W W W W W W W W W W W W W W W W W W W W W W W W W W W W", "substrate_atoms": 70, "positions_from_the_learned_potential_A": [[1.48, 3.94, 6.71], [-1.53, 4.97, 6.61], [-6.03, 8.73, 7.83], [-5.98, 14.81, 8.18], [-0.03, 6.24, 8.1], [-7.56, 9.88, 9.44], [-4.6, 11.14, 9.52], [-6.16, 7.48, 11.03], [-6.11, 13.56, 11.1], [-4.47, 9.88, 12.47], [-7.47, 11.15, 12.51], [-1.48, 5.0, 12.55], [-6.09, 8.71, 13.93], [2.84, 7.4, 13.99], [-4.64, 11.12, 15.5], [1.39, 4.99, 15.55], [0.01, 1.28, 16.94], [-5.98, 7.44, 16.98], [-5.97, 13.59, 17.02], [-4.6, 9.88, 18.41], [1.35, 3.75, 18.46], [-3.14, 7.47, 19.97], [-0.11, 6.16, 20.03], [-7.47, 9.88, 21.41], [-1.49, 3.72, 21.45], [1.51, 5.0, 21.5], [0.04, 1.37, 23.08], [-0.16, 7.38, 23.02], [1.32, 4.04, 24.35], [-1.81, 4.94, 24.26], [-5.47, 7.95, 27.36], [-8.44, 7.18, 25.65], [1.48, 5.29, 27.3], [0.22, 1.08, 28.24], [-4.86, 11.09, 27.02], [-4.5, 3.94, 6.71], [-4.53, 12.41, 6.61], [-0.05, 8.73, 7.83], [-2.99, 7.37, 8.18], [-6.02, 6.24, 8.1], [-1.58, 9.88, 9.44], [-1.61, 3.7, 9.52], [-0.17, 7.48, 11.03], [-3.12, 6.13, 11.1], [-1.48, 2.44, 12.47], [-4.48, 3.72, 12.51], [-4.47, 12.43, 12.55], [-0.11, 8.71, 13.93], [-3.14, 7.4, 13.99], [-1.65, 3.69, 15.5], [-4.6, 4.99, 15.55], [-2.98, 8.71, 16.94], [0.01, 7.44, 16.98], [-2.98, 6.16, 17.02], [-1.61, 2.44, 18.41], [-1.65, 11.19, 18.46], [2.84, 7.47, 19.97], [-6.09, 6.16, 20.03], [-1.48, 9.88, 21.41], [-4.48, 11.15, 21.45], [-4.47, 5.0, 21.5], [-2.98, 8.67, 22.98], [-5.99, 7.4, 22.87], [-1.76, 11.27, 24.45], [-4.62, 12.25, 24.22], [0.44, 7.43, 26.22], [-2.59, 7.15, 26.25], [-5.1, 5.4, 27.39], [-1.23, 9.77, 28.05], [-1.48, 2.97, 26.43], [-3.58, 9.21, 39.47], [-5.19, 11.22, 38.71], [-2.61, 11.72, 37.92], [-3.0, 4.78, 36.98], [-5.2, 11.23, 36.07], [-2.61, 11.72, 35.17], [-3.61, 9.24, 34.26], [-5.2, 11.23, 33.33], [-2.61, 11.71, 32.45], [-3.61, 9.23, 31.55], [-5.19, 11.23, 30.57], [-2.62, 11.69, 29.73], [-3.62, 9.1, 29.02], [-7.17, 6.24, 39.47], [0.19, 0.81, 38.71], [-6.2, 8.75, 37.92], [-3.6, 9.24, 36.98], [0.19, 0.82, 36.07], [-6.2, 8.75, 35.17], [-7.2, 6.26, 34.26], [0.18, 0.81, 33.38], [-6.2, 8.76, 32.47], [-7.19, 6.27, 31.54], [0.16, 0.79, 30.76], [-6.22, 8.79, 29.74], [-7.13, 6.38, 28.98], [0.61, 7.73, 39.47], [-1.0, 9.74, 38.71], [-1.41, 2.8, 37.92], [1.19, 3.29, 36.98], [-1.01, 9.74, 36.07], [-1.41, 2.8, 35.17], [0.58, 7.75, 34.26], [-1.01, 9.73, 33.36], [-1.42, 2.79, 32.46], [0.58, 7.72, 31.54], [-1.0, 9.7, 30.69], [-1.46, 2.74, 29.76], [0.55, 7.7, 28.79], [1.21, 3.26, 39.47], [-0.41, 5.27, 38.71], [2.18, 5.77, 37.92], [-7.19, 6.26, 36.98], [-0.41, 5.28, 36.07], [2.18, 5.77, 35.17], [1.18, 3.29, 34.26], [-0.42, 5.27, 33.33], [2.18, 5.76, 32.46], [1.18, 3.31, 31.56], [-0.42, 5.27, 30.6], [2.24, 5.8, 29.71], [1.07, 3.42, 29.01], [-2.98, 4.75, 39.47], [-4.59, 6.76, 38.71], [-2.01, 7.26, 37.92], [0.59, 7.75, 36.98], [-4.6, 6.76, 36.07], [-2.01, 7.26, 35.17], [-3.01, 4.78, 34.26], [-4.6, 6.76, 33.33], [-2.0, 7.25, 32.46], [-3.02, 4.76, 31.54], [-4.6, 6.75, 30.67], [-1.99, 7.21, 29.75], [-3.04, 4.78, 29.02]], "relaxed_positions_A": [[1.48, 3.94, 6.71], [-1.53, 4.97, 6.61], [-6.03, 8.73, 7.83], [-5.98, 14.81, 8.18], [-0.03, 6.24, 8.1], [-7.56, 9.88, 9.44], [-4.6, 11.14, 9.52], [-6.16, 7.48, 11.03], [-6.11, 13.56, 11.1], [-4.47, 9.88, 12.47], [-7.47, 11.15, 12.51], [-1.48, 5.0, 12.55], [-6.09, 8.71, 13.93], [2.84, 7.4, 13.99], [-4.64, 11.12, 15.5], [1.39, 4.99, 15.55], [0.01, 1.28, 16.94], [-5.98, 7.44, 16.98], [-5.97, 13.59, 17.02], [-4.6, 9.88, 18.41], [1.35, 3.75, 18.46], [-3.14, 7.47, 19.97], [-0.11, 6.16, 20.03], [-7.47, 9.88, 21.41], [-1.49, 3.72, 21.45], [1.51, 5.0, 21.5], [0.02, 1.36, 23.06], [-0.15, 7.37, 23.0], [1.29, 4.06, 24.38], [-1.79, 4.94, 24.3], [-5.5, 7.99, 27.41], [-8.33, 7.24, 25.67], [1.64, 5.33, 27.37], [0.21, 1.08, 28.28], [-4.83, 11.06, 26.97], [-4.5, 3.94, 6.71], [-4.53, 12.41, 6.61], [-0.05, 8.73, 7.83], [-2.99, 7.37, 8.18], [-6.02, 6.24, 8.1], [-1.58, 9.88, 9.44], [-1.61, 3.7, 9.52], [-0.17, 7.48, 11.03], [-3.12, 6.13, 11.1], [-1.48, 2.44, 12.47], [-4.48, 3.72, 12.51], [-4.47, 12.43, 12.55], [-0.11, 8.71, 13.93], [-3.14, 7.4, 13.99], [-1.65, 3.69, 15.5], [-4.6, 4.99, 15.55], [-2.98, 8.71, 16.94], [0.01, 7.44, 16.98], [-2.98, 6.16, 17.02], [-1.61, 2.44, 18.41], [-1.65, 11.19, 18.46], [2.84, 7.47, 19.97], [-6.09, 6.16, 20.03], [-1.48, 9.88, 21.41], [-4.48, 11.15, 21.45], [-4.47, 5.0, 21.5], [-2.98, 8.66, 22.98], [-6.01, 7.39, 22.84], [-1.77, 11.28, 24.43], [-4.62, 12.27, 24.21], [0.49, 7.33, 26.31], [-2.6, 7.16, 26.24], [-5.13, 5.42, 27.47], [-1.33, 9.84, 28.06], [-1.56, 2.91, 26.47], [-3.61, 9.21, 39.53], [-5.22, 11.22, 38.78], [-2.64, 11.72, 37.98], [-3.03, 4.78, 37.04], [-5.23, 11.23, 36.13], [-2.64, 11.72, 35.23], [-3.64, 9.24, 34.32], [-5.22, 11.23, 33.38], [-2.64, 11.69, 32.5], [-3.64, 9.22, 31.6], [-5.21, 11.22, 30.65], [-2.64, 11.67, 29.8], [-3.65, 9.11, 29.06], [-7.2, 6.24, 39.53], [0.16, 0.81, 38.78], [-6.23, 8.75, 37.98], [-3.63, 9.24, 37.04], [0.16, 0.82, 36.13], [-6.23, 8.75, 35.23], [-7.23, 6.27, 34.32], [0.16, 0.82, 33.43], [-6.24, 8.75, 32.52], [-7.22, 6.25, 31.58], [0.14, 0.79, 30.81], [-6.24, 8.77, 29.81], [-7.18, 6.37, 29.0], [0.58, 7.73, 39.53], [-1.03, 9.74, 38.78], [-1.44, 2.8, 37.98], [1.16, 3.29, 37.04], [-1.04, 9.74, 36.13], [-1.44, 2.8, 35.23], [0.55, 7.75, 34.32], [-1.04, 9.73, 33.41], [-1.45, 2.79, 32.51], [0.56, 7.73, 31.59], [-1.02, 9.7, 30.73], [-1.44, 2.75, 29.82], [0.54, 7.68, 28.86], [1.18, 3.27, 39.53], [-0.44, 5.28, 38.78], [2.15, 5.78, 37.98], [-7.22, 6.27, 37.04], [-0.44, 5.28, 36.13], [2.15, 5.77, 35.23], [1.15, 3.29, 34.32], [-0.44, 5.28, 33.39], [2.16, 5.77, 32.53], [1.17, 3.31, 31.6], [-0.45, 5.27, 30.67], [2.17, 5.76, 29.81], [1.06, 3.37, 29.02], [-3.01, 4.75, 39.53], [-4.62, 6.76, 38.78], [-2.04, 7.26, 37.98], [0.56, 7.75, 37.04], [-4.63, 6.77, 36.13], [-2.04, 7.26, 35.23], [-3.04, 4.78, 34.32], [-4.64, 6.75, 33.38], [-2.03, 7.25, 32.51], [-3.03, 4.78, 31.58], [-4.63, 6.75, 30.71], [-2.01, 7.22, 29.82], [-3.03, 4.78, 29.06]], "largest_force_eV_per_A": 0.017}, "notes_on_the_results": {"warnings": ["The joined cell has rearranged, moving an atom of As in Sr₃As₄ by 2.3 Å, and another search could end elsewhere.", "The crystals have begun to react or mix, and the values include that. These atoms have lost at least half of their shortest bonds to their own crystal, and are bonded to the other: 4 As of Sr₃As₄ (from As to W)."]}, "run_times": ["structure search with the learned potential PET-MAD and D3 (135 atoms): 345 s on 16 vCPUs (AMD EPYC).", "r²SCAN+rVV10 potentials and edges of a bulk crystal in our DFT code (14 atoms): 22 s on 16 vCPUs (AMD EPYC).", "HSE06 band edges of a bulk crystal in our DFT code (14 atoms): 25 s on 16 vCPUs (AMD EPYC).", "r²SCAN+rVV10 relaxation of a slab in our DFT code, 3 runs (65 to 135 atoms): 58 to 817 s each on 16 vCPUs (AMD EPYC).", "r²SCAN+rVV10 single point of a slab in our DFT code (135 atoms): 466 s on 60 vCPUs (Intel Xeon).", "r²SCAN+rVV10 single point of a slab in our DFT code, 2 runs (65 to 70 atoms): 40 to 144 s each on 16 vCPUs (AMD EPYC)."]}